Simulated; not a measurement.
{"series": "On CoCl₂(10-14) with one added CoCl₂ unit, one Co atom takes 1 of a neutral base", "what_changes": "the ligand", "about": "These values are gathered from the members' own records, and the series may have further members that aren't given here. A pair of members is compared in the methods that have both. The methods disagree on it if two put it in opposite orders, each by more than any stated margin, and it's otherwise too close to tell if one is within that margin. Signs are counted likewise. A percentage is null where the mean size is within the margin. Agreement between methods doesn't show that they're right.", "quantities": [{"quantity": "the energy to take up the last ligand, in eV", "methods_and_checks": ["A model of a step in thermal atomic layer etching. Materials and reagents are varied systematically, so this pair needn't be a known or workable etch. Each value is the energy of its equation's right side less the left, so a large positive one is a very unfavourable step. What isn't in square brackets is a gas. Each gas is the one written molecule, though some would condense or form dimers, as those of Al and Ga do strongly. Plane-wave PAW DFT, with no zero-point terms. Learned potentials proposed the structures, r²SCAN+rVV10 converged them, and any other method is a single point on those. RPBE has no dispersion term, so can put a state that dispersion binds, as it does a large adsorbed molecule, far too high. This sort of step hasn't been checked against measurements on surfaces. With two or more ligands on the atom, one search alone can miss a far lower form. "], "members": [{"member": "CH₃CN", "note": "[surface] + CH₃CN → [Co with 1 CH₃CN]. It starts from a rebuilt surface, 0.15 eV below the prepared one in r²SCAN+rVV10, in which the Co atom has moved 2.9 Å and has 4 Cl as neighbours. With 1 CH₃CN, the Co atom has moved 3.8 Å from its place in the rebuilt surface. HSE06-D3(BJ) and rev-vdW-DF2 are less sure here.", "r²SCAN+rVV10": -1.53, "HSE06-D3(BJ)": -1.58, "rev-vdW-DF2": -1.3, "RPBE": -0.84, "ωB97M-V": -1.6}, {"member": "CO", "note": "[surface] + CO → [Co with 1 CO]. It starts from a rebuilt surface, 0.15 eV below the prepared one in r²SCAN+rVV10, in which the Co atom has moved 2.9 Å and has 4 Cl as neighbours. HSE06-D3(BJ) and rev-vdW-DF2 are less sure here.", "r²SCAN+rVV10": -1.18, "HSE06-D3(BJ)": -0.91, "rev-vdW-DF2": -1.2, "RPBE": -0.94}, {"member": "DME", "note": "[surface] + DME → [Co with 1 DME]. It starts from a rebuilt surface, 0.15 eV below the prepared one in r²SCAN+rVV10, in which the Co atom has moved 2.9 Å and has 4 Cl as neighbours. With 1 DME, the Co atom has moved 3.9 Å from its place in the rebuilt surface. DME is 1,2-dimethoxyethane. HSE06-D3(BJ) and rev-vdW-DF2 are less sure here.", "r²SCAN+rVV10": -1.74, "HSE06-D3(BJ)": -1.75, "rev-vdW-DF2": -1.33, "RPBE": -0.25, "ωB97M-V": -2.05}, {"member": "NH₃", "note": "[surface] + NH₃ → [Co with 1 NH₃]. It starts from a rebuilt surface, 0.15 eV below the prepared one in r²SCAN+rVV10, in which the Co atom has moved 2.9 Å and has 4 Cl as neighbours. HSE06-D3(BJ) and rev-vdW-DF2 are less sure here.", "r²SCAN+rVV10": -1.58, "HSE06-D3(BJ)": -1.68, "rev-vdW-DF2": -1.32, "RPBE": -0.99, "ωB97M-V": -1.76}, {"member": "NMe₃", "note": "[surface] + NMe₃ → [Co with 1 NMe₃]. It starts from a rebuilt surface, 0.15 eV below the prepared one in r²SCAN+rVV10, in which the Co atom has moved 2.9 Å and has 4 Cl as neighbours. With 1 NMe₃, the Co atom has moved 3.8 Å from its place in the rebuilt surface. NMe₃ is trimethylamine. HSE06-D3(BJ) and rev-vdW-DF2 are less sure here.", "r²SCAN+rVV10": -2.0, "HSE06-D3(BJ)": -2.05, "rev-vdW-DF2": -1.7, "RPBE": -0.98, "ωB97M-V": -2.2}, {"member": "N₂H₄", "note": "[surface] + N₂H₄ → [Co with 1 N₂H₄]. It starts from a rebuilt surface, 0.15 eV below the prepared one in r²SCAN+rVV10, in which the Co atom has moved 2.9 Å and has 4 Cl as neighbours. With 1 N₂H₄, the Co atom has moved 3.9 Å from its place in the rebuilt surface. HSE06-D3(BJ) and rev-vdW-DF2 are less sure here.", "r²SCAN+rVV10": -1.99, "HSE06-D3(BJ)": -2.08, "rev-vdW-DF2": -1.69, "RPBE": -1.22}, {"member": "PEt₃", "note": "[surface] + PEt₃ → [Co with 1 PEt₃]. It starts from a rebuilt surface, 0.15 eV below the prepared one in r²SCAN+rVV10, in which the Co atom has moved 2.9 Å and has 4 Cl as neighbours. PEt₃ is triethylphosphine. HSE06-D3(BJ) and rev-vdW-DF2 are less sure here.", "r²SCAN+rVV10": -2.41, "HSE06-D3(BJ)": -2.51, "rev-vdW-DF2": -2.16, "RPBE": -1.2, "ωB97M-V": -2.48}, {"member": "THF", "note": "[surface] + THF → [Co with 1 THF]. It starts from a rebuilt surface, 0.15 eV below the prepared one in r²SCAN+rVV10, in which the Co atom has moved 2.9 Å and has 4 Cl as neighbours. With 1 THF, the Co atom has moved 3.8 Å from its place in the rebuilt surface. THF is tetrahydrofuran. HSE06-D3(BJ) and rev-vdW-DF2 are less sure here.", "r²SCAN+rVV10": -1.61, "HSE06-D3(BJ)": -1.69, "rev-vdW-DF2": -1.29, "RPBE": -0.63, "ωB97M-V": -1.84}, {"member": "TMEDA", "note": "[surface] + TMEDA → [Co with 1 TMEDA]. It starts from a rebuilt surface, 0.15 eV below the prepared one in r²SCAN+rVV10, in which the Co atom has moved 2.9 Å and has 4 Cl as neighbours. With 1 TMEDA, the Co atom has moved 3.9 Å from its place in the rebuilt surface. TMEDA is tetramethylethylenediamine. HSE06-D3(BJ) and rev-vdW-DF2 are less sure here.", "r²SCAN+rVV10": -2.59, "HSE06-D3(BJ)": -2.62, "rev-vdW-DF2": -2.18, "RPBE": -1.04, "ωB97M-V": -2.9}, {"member": "en", "note": "[surface] + en → [Co with 1 en]. It starts from a rebuilt surface, 0.15 eV below the prepared one in r²SCAN+rVV10, in which the Co atom has moved 2.9 Å and has 4 Cl as neighbours. en is ethylenediamine. HSE06-D3(BJ) and rev-vdW-DF2 are less sure here.", "r²SCAN+rVV10": -2.56, "HSE06-D3(BJ)": -2.65, "rev-vdW-DF2": -2.18, "RPBE": -1.3}, {"member": "py", "note": "[surface] + pyridine → [Co with 1 py]. It starts from a rebuilt surface, 0.15 eV below the prepared one in r²SCAN+rVV10, in which the Co atom has moved 2.9 Å and has 4 Cl as neighbours. py is pyridine. HSE06-D3(BJ) and rev-vdW-DF2 are less sure here.", "r²SCAN+rVV10": -2.03, "HSE06-D3(BJ)": -2.13, "rev-vdW-DF2": -1.76, "RPBE": -0.97, "ωB97M-V": -2.21}], "agreement": {"margin": 0.03, "all methods but RPBE": {"on_each_member's_sign": {"agree": 11, "disagree": 0}, "on_each_pair's_order": {"agree": 45, "disagree": 0, "too_close_to_tell": 10}}, "all methods": {"on_each_member's_sign": {"agree": 11, "disagree": 0}, "on_each_pair's_order": {"agree": 35, "disagree": 11, "too_close_to_tell": 9}}, "HSE06-D3(BJ) against r²SCAN+rVV10": {"on_each_member's_sign": {"agree": 11, "disagree": 0}, "on_each_pair's_order": {"agree": 51, "disagree": 0, "too_close_to_tell": 4}, "mean_difference": -0.0391, "mean_absolute_difference_as_percent_of_the_mean_size": 4.6, "mean_absolute_difference_in_changes_between_members_as_percent_of_their_mean_size": 17.2}, "rev-vdW-DF2 against r²SCAN+rVV10": {"on_each_member's_sign": {"agree": 11, "disagree": 0}, "on_each_pair's_order": {"agree": 45, "disagree": 0, "too_close_to_tell": 10}, "mean_difference": 0.283, "mean_absolute_difference_as_percent_of_the_mean_size": 14.8, "mean_absolute_difference_in_changes_between_members_as_percent_of_their_mean_size": 23.1}, "ωB97M-V against r²SCAN+rVV10": {"on_each_member's_sign": {"agree": 8, "disagree": 0}, "on_each_pair's_order": {"agree": 26, "disagree": 0, "too_close_to_tell": 2}, "mean_difference": -0.194, "mean_absolute_difference_as_percent_of_the_mean_size": 10.0, "mean_absolute_difference_in_changes_between_members_as_percent_of_their_mean_size": 23.3}, "RPBE against r²SCAN+rVV10": {"on_each_member's_sign": {"agree": 11, "disagree": 0}, "on_each_pair's_order": {"agree": 37, "disagree": 10, "too_close_to_tell": 8}, "mean_difference": 0.987, "mean_absolute_difference_as_percent_of_the_mean_size": 51.2, "mean_absolute_difference_in_changes_between_members_as_percent_of_their_mean_size": 86.9}}}, {"quantity": "the energy for the atom to leave with its ligands, in eV", "methods_and_checks": ["A model of a step in thermal atomic layer etching. Materials and reagents are varied systematically, so this pair needn't be a known or workable etch. Each value is the energy of its equation's right side less the left, so a large positive one is a very unfavourable step. What isn't in square brackets is a gas. Each gas is the one written molecule, though some would condense or form dimers, as those of Al and Ga do strongly. Plane-wave PAW DFT, with no zero-point terms. Learned potentials proposed the structures, r²SCAN+rVV10 converged them, and any other method is a single point on those. RPBE has no dispersion term, so can put a state that dispersion binds, as it does a large adsorbed molecule, far too high. This sort of step hasn't been checked against measurements on surfaces. With two or more ligands on the atom, one search alone can miss a far lower form. "], "members": [{"member": "CH₃CN", "note": "[Co with 1 CH₃CN] → [vacancy] + CoCl₂(CH₃CN). It starts from a rebuilt surface, 0.15 eV below the prepared one in r²SCAN+rVV10, in which the Co atom has moved 2.9 Å and has 4 Cl as neighbours. With 1 CH₃CN, the Co atom has moved 3.8 Å from its place in the rebuilt surface. HSE06-D3(BJ) and rev-vdW-DF2 are less sure here.", "r²SCAN+rVV10": 2.07, "HSE06-D3(BJ)": 2.03, "rev-vdW-DF2": 1.76, "RPBE": 0.49, "ωB97M-V": 2.1}, {"member": "CO", "note": "[Co with 1 CO] → [vacancy] + CoCl₂(CO). It starts from a rebuilt surface, 0.15 eV below the prepared one in r²SCAN+rVV10, in which the Co atom has moved 2.9 Å and has 4 Cl as neighbours. In r²SCAN+rVV10 another spin of CoCl₂(CO) lies within 0.3 eV, which the other methods didn't calculate and may prefer. The Co ion's spin changes, on which methods differ much. HSE06-D3(BJ) and rev-vdW-DF2 are less sure here.", "r²SCAN+rVV10": 1.95, "HSE06-D3(BJ)": 2.22, "rev-vdW-DF2": 1.44, "RPBE": 0.5}, {"member": "DME", "note": "[Co with 1 DME] → [vacancy] + CoCl₂(DME). It starts from a rebuilt surface, 0.15 eV below the prepared one in r²SCAN+rVV10, in which the Co atom has moved 2.9 Å and has 4 Cl as neighbours. With 1 DME, the Co atom has moved 3.9 Å from its place in the rebuilt surface. HSE06-D3(BJ) and rev-vdW-DF2 are less sure here.", "r²SCAN+rVV10": 1.78, "HSE06-D3(BJ)": 1.72, "rev-vdW-DF2": 1.56, "RPBE": -0.04, "ωB97M-V": 1.88}, {"member": "NH₃", "note": "[Co with 1 NH₃] → [vacancy] + CoCl₂(NH₃). It starts from a rebuilt surface, 0.15 eV below the prepared one in r²SCAN+rVV10, in which the Co atom has moved 2.9 Å and has 4 Cl as neighbours. HSE06-D3(BJ) and rev-vdW-DF2 are less sure here.", "r²SCAN+rVV10": 1.9, "HSE06-D3(BJ)": 1.85, "rev-vdW-DF2": 1.62, "RPBE": 0.45, "ωB97M-V": 1.92}, {"member": "NMe₃", "note": "[Co with 1 NMe₃] → [vacancy] + CoCl₂(NMe₃). It starts from a rebuilt surface, 0.15 eV below the prepared one in r²SCAN+rVV10, in which the Co atom has moved 2.9 Å and has 4 Cl as neighbours. With 1 NMe₃, the Co atom has moved 3.8 Å from its place in the rebuilt surface. HSE06-D3(BJ) and rev-vdW-DF2 are less sure here.", "r²SCAN+rVV10": 2.13, "HSE06-D3(BJ)": 2.1, "rev-vdW-DF2": 1.85, "RPBE": 0.49, "ωB97M-V": 2.18}, {"member": "N₂H₄", "note": "[Co with 1 N₂H₄] → [vacancy] + CoCl₂(N₂H₄). It starts from a rebuilt surface, 0.15 eV below the prepared one in r²SCAN+rVV10, in which the Co atom has moved 2.9 Å and has 4 Cl as neighbours. With 1 N₂H₄, the Co atom has moved 3.9 Å from its place in the rebuilt surface. HSE06-D3(BJ) and rev-vdW-DF2 are less sure here.", "r²SCAN+rVV10": 2.22, "HSE06-D3(BJ)": 2.19, "rev-vdW-DF2": 1.92, "RPBE": 0.68}, {"member": "PEt₃", "note": "[Co with 1 PEt₃] → [vacancy] + CoCl₂(PEt₃). It starts from a rebuilt surface, 0.15 eV below the prepared one in r²SCAN+rVV10, in which the Co atom has moved 2.9 Å and has 4 Cl as neighbours. In r²SCAN+rVV10 another spin of CoCl₂(PEt₃) lies within 0.3 eV, which the other methods didn't calculate and may prefer. HSE06-D3(BJ) and rev-vdW-DF2 are less sure here.", "r²SCAN+rVV10": 2.3, "HSE06-D3(BJ)": 2.31, "rev-vdW-DF2": 2.04, "ωB97M-V": 2.37}, {"member": "THF", "note": "[Co with 1 THF] → [vacancy] + CoCl₂(THF). It starts from a rebuilt surface, 0.15 eV below the prepared one in r²SCAN+rVV10, in which the Co atom has moved 2.9 Å and has 4 Cl as neighbours. With 1 THF, the Co atom has moved 3.8 Å from its place in the rebuilt surface. HSE06-D3(BJ) and rev-vdW-DF2 are less sure here.", "r²SCAN+rVV10": 2.12, "HSE06-D3(BJ)": 2.08, "rev-vdW-DF2": 1.84, "RPBE": 0.45, "ωB97M-V": 2.15}, {"member": "TMEDA", "note": "[Co with 1 TMEDA] → [vacancy] + CoCl₂(TMEDA). It starts from a rebuilt surface, 0.15 eV below the prepared one in r²SCAN+rVV10, in which the Co atom has moved 2.9 Å and has 4 Cl as neighbours. With 1 TMEDA, the Co atom has moved 3.9 Å from its place in the rebuilt surface. HSE06-D3(BJ) and rev-vdW-DF2 are less sure here.", "r²SCAN+rVV10": 1.77, "HSE06-D3(BJ)": 1.71, "rev-vdW-DF2": 1.53, "RPBE": 0.0, "ωB97M-V": 1.88}, {"member": "en", "note": "[Co with 1 en] → [vacancy] + CoCl₂(en). It starts from a rebuilt surface, 0.15 eV below the prepared one in r²SCAN+rVV10, in which the Co atom has moved 2.9 Å and has 4 Cl as neighbours. HSE06-D3(BJ) and rev-vdW-DF2 are less sure here.", "r²SCAN+rVV10": 1.93, "HSE06-D3(BJ)": 1.88, "rev-vdW-DF2": 1.69, "RPBE": 0.18}, {"member": "py", "note": "[Co with 1 py] → [vacancy] + CoCl₂(py). It starts from a rebuilt surface, 0.15 eV below the prepared one in r²SCAN+rVV10, in which the Co atom has moved 2.9 Å and has 4 Cl as neighbours. HSE06-D3(BJ) and rev-vdW-DF2 are less sure here.", "r²SCAN+rVV10": 2.17, "HSE06-D3(BJ)": 2.13, "rev-vdW-DF2": 1.87, "RPBE": 0.37, "ωB97M-V": 2.2}]}, {"quantity": "the energy of the whole removal from this site, in eV", "methods_and_checks": ["A model of a step in thermal atomic layer etching. Materials and reagents are varied systematically, so this pair needn't be a known or workable etch. Each value is the energy of its equation's right side less the left, so a large positive one is a very unfavourable step. What isn't in square brackets is a gas. Each gas is the one written molecule, though some would condense or form dimers, as those of Al and Ga do strongly. Plane-wave PAW DFT, with no zero-point terms. Learned potentials proposed the structures, r²SCAN+rVV10 converged them, and any other method is a single point on those. RPBE has no dispersion term, so can put a state that dispersion binds, as it does a large adsorbed molecule, far too high. This sort of step hasn't been checked against measurements on surfaces. With two or more ligands on the atom, one search alone can miss a far lower form. "], "members": [{"member": "CH₃CN", "note": "[surface] + CH₃CN → [vacancy] + CoCl₂(CH₃CN). It starts from a rebuilt surface, 0.15 eV below the prepared one in r²SCAN+rVV10, in which the Co atom has moved 2.9 Å and has 4 Cl as neighbours. HSE06-D3(BJ) and rev-vdW-DF2 are less sure here.", "r²SCAN+rVV10": 0.54, "HSE06-D3(BJ)": 0.45, "rev-vdW-DF2": 0.47, "RPBE": -0.35, "ωB97M-V": 0.49}, {"member": "CO", "note": "[surface] + CO → [vacancy] + CoCl₂(CO). It starts from a rebuilt surface, 0.15 eV below the prepared one in r²SCAN+rVV10, in which the Co atom has moved 2.9 Å and has 4 Cl as neighbours. In r²SCAN+rVV10 another spin of CoCl₂(CO) lies within 0.3 eV, which the other methods didn't calculate and may prefer. The Co ion's spin changes, on which methods differ much. HSE06-D3(BJ) and rev-vdW-DF2 are less sure here.", "r²SCAN+rVV10": 0.77, "HSE06-D3(BJ)": 1.31, "rev-vdW-DF2": 0.25, "RPBE": -0.45, "ωB97M-V": 1.56}, {"member": "DME", "note": "[surface] + DME → [vacancy] + CoCl₂(DME). It starts from a rebuilt surface, 0.15 eV below the prepared one in r²SCAN+rVV10, in which the Co atom has moved 2.9 Å and has 4 Cl as neighbours. HSE06-D3(BJ) and rev-vdW-DF2 are less sure here.", "r²SCAN+rVV10": 0.04, "HSE06-D3(BJ)": -0.03, "rev-vdW-DF2": 0.23, "RPBE": -0.29, "ωB97M-V": -0.17}, {"member": "NH₃", "note": "[surface] + NH₃ → [vacancy] + CoCl₂(NH₃). It starts from a rebuilt surface, 0.15 eV below the prepared one in r²SCAN+rVV10, in which the Co atom has moved 2.9 Å and has 4 Cl as neighbours. HSE06-D3(BJ) and rev-vdW-DF2 are less sure here.", "r²SCAN+rVV10": 0.32, "HSE06-D3(BJ)": 0.17, "rev-vdW-DF2": 0.31, "RPBE": -0.53, "ωB97M-V": 0.16}, {"member": "NMe₃", "note": "[surface] + NMe₃ → [vacancy] + CoCl₂(NMe₃). It starts from a rebuilt surface, 0.15 eV below the prepared one in r²SCAN+rVV10, in which the Co atom has moved 2.9 Å and has 4 Cl as neighbours. HSE06-D3(BJ) and rev-vdW-DF2 are less sure here.", "r²SCAN+rVV10": 0.13, "HSE06-D3(BJ)": 0.04, "rev-vdW-DF2": 0.15, "RPBE": -0.49, "ωB97M-V": -0.02}, {"member": "N₂H₄", "note": "[surface] + N₂H₄ → [vacancy] + CoCl₂(N₂H₄). It starts from a rebuilt surface, 0.15 eV below the prepared one in r²SCAN+rVV10, in which the Co atom has moved 2.9 Å and has 4 Cl as neighbours. HSE06-D3(BJ) and rev-vdW-DF2 are less sure here.", "r²SCAN+rVV10": 0.23, "HSE06-D3(BJ)": 0.11, "rev-vdW-DF2": 0.24, "RPBE": -0.54, "ωB97M-V": 0.09}, {"member": "PEt₃", "note": "[surface] + PEt₃ → [vacancy] + CoCl₂(PEt₃). It starts from a rebuilt surface, 0.15 eV below the prepared one in r²SCAN+rVV10, in which the Co atom has moved 2.9 Å and has 4 Cl as neighbours. In r²SCAN+rVV10 another spin of CoCl₂(PEt₃) lies within 0.3 eV, which the other methods didn't calculate and may prefer. HSE06-D3(BJ) and rev-vdW-DF2 are less sure here.", "r²SCAN+rVV10": -0.11, "HSE06-D3(BJ)": -0.19, "rev-vdW-DF2": -0.12, "RPBE": -0.82, "ωB97M-V": -0.1}, {"member": "THF", "note": "[surface] + THF → [vacancy] + CoCl₂(THF). It starts from a rebuilt surface, 0.15 eV below the prepared one in r²SCAN+rVV10, in which the Co atom has moved 2.9 Å and has 4 Cl as neighbours. HSE06-D3(BJ) and rev-vdW-DF2 are less sure here.", "r²SCAN+rVV10": 0.51, "HSE06-D3(BJ)": 0.39, "rev-vdW-DF2": 0.55, "RPBE": -0.17, "ωB97M-V": 0.31}, {"member": "TMEDA", "note": "[surface] + TMEDA → [vacancy] + CoCl₂(TMEDA). It starts from a rebuilt surface, 0.15 eV below the prepared one in r²SCAN+rVV10, in which the Co atom has moved 2.9 Å and has 4 Cl as neighbours. HSE06-D3(BJ) and rev-vdW-DF2 are less sure here.", "r²SCAN+rVV10": -0.82, "HSE06-D3(BJ)": -0.91, "rev-vdW-DF2": -0.65, "RPBE": -1.05, "ωB97M-V": -1.02}, {"member": "en", "note": "[surface] + en → [vacancy] + CoCl₂(en). It starts from a rebuilt surface, 0.15 eV below the prepared one in r²SCAN+rVV10, in which the Co atom has moved 2.9 Å and has 4 Cl as neighbours. HSE06-D3(BJ) and rev-vdW-DF2 are less sure here.", "r²SCAN+rVV10": -0.63, "HSE06-D3(BJ)": -0.77, "rev-vdW-DF2": -0.49, "RPBE": -1.11, "ωB97M-V": -0.8}, {"member": "py", "note": "[surface] + pyridine → [vacancy] + CoCl₂(py). It starts from a rebuilt surface, 0.15 eV below the prepared one in r²SCAN+rVV10, in which the Co atom has moved 2.9 Å and has 4 Cl as neighbours. HSE06-D3(BJ) and rev-vdW-DF2 are less sure here.", "r²SCAN+rVV10": 0.14, "HSE06-D3(BJ)": 0.0, "rev-vdW-DF2": 0.12, "RPBE": -0.61, "ωB97M-V": -0.01}], "agreement": {"margin": 0.03, "all methods but RPBE": {"on_each_member's_sign": {"agree": 8, "disagree": 1, "too_close_to_tell": 2}, "on_each_pair's_order": {"agree": 44, "disagree": 7, "too_close_to_tell": 4}}, "all methods": {"on_each_member's_sign": {"agree": 3, "disagree": 8}, "on_each_pair's_order": {"agree": 38, "disagree": 14, "too_close_to_tell": 3}}, "HSE06-D3(BJ) against r²SCAN+rVV10": {"on_each_member's_sign": {"agree": 9, "disagree": 0, "too_close_to_tell": 2}, "on_each_pair's_order": {"agree": 52, "disagree": 0, "too_close_to_tell": 3}, "mean_difference": -0.05, "mean_absolute_difference_as_percent_of_the_mean_size": 38.4, "mean_absolute_difference_in_changes_between_members_as_percent_of_their_mean_size": 26.4}, "rev-vdW-DF2 against r²SCAN+rVV10": {"on_each_member's_sign": {"agree": 11, "disagree": 0}, "on_each_pair's_order": {"agree": 45, "disagree": 5, "too_close_to_tell": 5}, "mean_difference": -0.00545, "mean_absolute_difference_as_percent_of_the_mean_size": 28.3, "mean_absolute_difference_in_changes_between_members_as_percent_of_their_mean_size": 33.8}, "ωB97M-V against r²SCAN+rVV10": {"on_each_member's_sign": {"agree": 8, "disagree": 1, "too_close_to_tell": 2}, "on_each_pair's_order": {"agree": 52, "disagree": 1, "too_close_to_tell": 2}, "mean_difference": -0.0573, "mean_absolute_difference_as_percent_of_the_mean_size": 52.6, "mean_absolute_difference_in_changes_between_members_as_percent_of_their_mean_size": 42.0}, "RPBE against r²SCAN+rVV10": {"on_each_member's_sign": {"agree": 3, "disagree": 8}, "on_each_pair's_order": {"agree": 41, "disagree": 11, "too_close_to_tell": 3}, "mean_difference": -0.685, "mean_absolute_difference_as_percent_of_the_mean_size": 177.6, "mean_absolute_difference_in_changes_between_members_as_percent_of_their_mean_size": 57.2}}}, {"quantity": "the energy of the whole removal from the bulk crystal, in eV", "methods_and_checks": ["A model of a step in thermal atomic layer etching. Materials and reagents are varied systematically, so this pair needn't be a known or workable etch. Each value is the energy of its equation's right side less the left, so a large positive one is a very unfavourable step. What isn't in square brackets is a gas. Each gas is the one written molecule, though some would condense or form dimers, as those of Al and Ga do strongly. Plane-wave PAW DFT, with no zero-point terms. Learned potentials proposed the structures, r²SCAN+rVV10 converged them, and any other method is a single point on those. RPBE has no dispersion term, so can put a state that dispersion binds, as it does a large adsorbed molecule, far too high. This sort of step hasn't been checked against measurements on surfaces. With two or more ligands on the atom, one search alone can miss a far lower form. "], "members": [{"member": "CH₃CN", "note": "[Co's share of the crystal] + CH₃CN → CoCl₂(CH₃CN).", "r²SCAN+rVV10": 1.29, "HSE06-D3(BJ)": 1.42, "rev-vdW-DF2": 0.91, "RPBE": 0.05, "ωB97M-V": 1.54}, {"member": "CO", "note": "[Co's share of the crystal] + CO → CoCl₂(CO). In r²SCAN+rVV10 another spin of CoCl₂(CO) lies within 0.3 eV, which the other methods didn't calculate and may prefer. The Co ion's spin changes, on which methods differ much.", "r²SCAN+rVV10": 1.51, "HSE06-D3(BJ)": 2.28, "rev-vdW-DF2": 0.69, "RPBE": -0.05, "ωB97M-V": 2.6}, {"member": "DME", "note": "[Co's share of the crystal] + DME → CoCl₂(DME).", "r²SCAN+rVV10": 0.78, "HSE06-D3(BJ)": 0.94, "rev-vdW-DF2": 0.68, "RPBE": 0.11, "ωB97M-V": 0.87}, {"member": "NH₃", "note": "[Co's share of the crystal] + NH₃ → CoCl₂(NH₃).", "r²SCAN+rVV10": 1.07, "HSE06-D3(BJ)": 1.15, "rev-vdW-DF2": 0.75, "RPBE": -0.13, "ωB97M-V": 1.21}, {"member": "NMe₃", "note": "[Co's share of the crystal] + NMe₃ → CoCl₂(NMe₃).", "r²SCAN+rVV10": 0.87, "HSE06-D3(BJ)": 1.01, "rev-vdW-DF2": 0.59, "RPBE": -0.09, "ωB97M-V": 1.02}, {"member": "N₂H₄", "note": "[Co's share of the crystal] + N₂H₄ → CoCl₂(N₂H₄).", "r²SCAN+rVV10": 0.97, "HSE06-D3(BJ)": 1.08, "rev-vdW-DF2": 0.68, "RPBE": -0.14, "ωB97M-V": 1.13}, {"member": "PEt₃", "note": "[Co's share of the crystal] + PEt₃ → CoCl₂(PEt₃). In r²SCAN+rVV10 another spin of CoCl₂(PEt₃) lies within 0.3 eV, which the other methods didn't calculate and may prefer.", "r²SCAN+rVV10": 0.63, "HSE06-D3(BJ)": 0.78, "rev-vdW-DF2": 0.33, "RPBE": -0.42, "ωB97M-V": 0.94}, {"member": "THF", "note": "[Co's share of the crystal] + THF → CoCl₂(THF).", "r²SCAN+rVV10": 1.25, "HSE06-D3(BJ)": 1.36, "rev-vdW-DF2": 1.0, "RPBE": 0.23, "ωB97M-V": 1.35}, {"member": "TMEDA", "note": "[Co's share of the crystal] + TMEDA → CoCl₂(TMEDA).", "r²SCAN+rVV10": -0.08, "HSE06-D3(BJ)": 0.06, "rev-vdW-DF2": -0.2, "RPBE": -0.65, "ωB97M-V": 0.03}, {"member": "en", "note": "[Co's share of the crystal] + en → CoCl₂(en).", "r²SCAN+rVV10": 0.11, "HSE06-D3(BJ)": 0.2, "rev-vdW-DF2": -0.04, "RPBE": -0.71, "ωB97M-V": 0.25}, {"member": "py", "note": "[Co's share of the crystal] + pyridine → CoCl₂(py).", "r²SCAN+rVV10": 0.88, "HSE06-D3(BJ)": 0.97, "rev-vdW-DF2": 0.57, "RPBE": -0.21, "ωB97M-V": 1.03}], "agreement": {"margin": 0.03, "all methods but RPBE": {"on_each_member's_sign": {"agree": 9, "disagree": 2}, "on_each_pair's_order": {"agree": 44, "disagree": 7, "too_close_to_tell": 4}}, "all methods": {"on_each_member's_sign": {"agree": 3, "disagree": 8}, "on_each_pair's_order": {"agree": 38, "disagree": 14, "too_close_to_tell": 3}}, "HSE06-D3(BJ) against r²SCAN+rVV10": {"on_each_member's_sign": {"agree": 10, "disagree": 1}, "on_each_pair's_order": {"agree": 53, "disagree": 0, "too_close_to_tell": 2}, "mean_difference": 0.179, "mean_absolute_difference_as_percent_of_the_mean_size": 20.9, "mean_absolute_difference_in_changes_between_members_as_percent_of_their_mean_size": 26.3}, "rev-vdW-DF2 against r²SCAN+rVV10": {"on_each_member's_sign": {"agree": 10, "disagree": 1}, "on_each_pair's_order": {"agree": 45, "disagree": 6, "too_close_to_tell": 4}, "mean_difference": -0.302, "mean_absolute_difference_as_percent_of_the_mean_size": 35.2, "mean_absolute_difference_in_changes_between_members_as_percent_of_their_mean_size": 34.8}, "ωB97M-V against r²SCAN+rVV10": {"on_each_member's_sign": {"agree": 10, "disagree": 0, "too_close_to_tell": 1}, "on_each_pair's_order": {"agree": 53, "disagree": 1, "too_close_to_tell": 1}, "mean_difference": 0.245, "mean_absolute_difference_as_percent_of_the_mean_size": 28.5, "mean_absolute_difference_in_changes_between_members_as_percent_of_their_mean_size": 41.5}, "RPBE against r²SCAN+rVV10": {"on_each_member's_sign": {"agree": 4, "disagree": 7}, "on_each_pair's_order": {"agree": 41, "disagree": 12, "too_close_to_tell": 2}, "mean_difference": -1.03, "mean_absolute_difference_as_percent_of_the_mean_size": 119.6, "mean_absolute_difference_in_changes_between_members_as_percent_of_their_mean_size": 57.5}}}]}